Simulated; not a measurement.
{"material": "P6₂22 CrSi₂(10-10) on Fm-3m PbS(100)", "family": "junctions of semiconductors and insulators", "design": {"substrate": "PbS", "film": "CrSi2", "fit": 1}, "method": "One abrupt interface between two stoichiometric slabs in vacuum, at 0 K, with the film strained to the substrate. Indices are on the axes of each space group's standard setting. Each crystal was relaxed beforehand in r²SCAN+rVV10 in VASP. The learned potential PET-MAD ranked its faces and endings, and with D3 chose the arrangement, and but for magnetic metals and some other magnets set the film's thinning and inner displacements and each slab's far face, which DFT holds as they are. r²SCAN+rVV10 in our DFT code (PAW, 480 eV, dipole correction) relaxed up to 6 Å on each side of the interface, and the same atoms of each slab alone, for up to three pairs of endings. The values are those of the pair with the highest work of separation less the cost of its two cuts, which is the potential's less what the bare slabs gain in DFT. Band edges are those of the unstrained bulk crystals in HSE06, plus any spin–orbit shift, lined up by the atoms' potentials in each slab's middle, and followed to the interface along any field there. The spin–orbit shifts of PbS are HSE06's own, on that build. They're how far the whole zone's edges move, against the mean potential, when the coupling is turned on.", "check_against_measurements": {"summary": "The valence offsets were compared with published measurements on 103 pairs, whatever face was measured, and the conduction offsets on 40, many of them derived from measured gaps. They were 0.91 and 0.93 eV off (root mean square). Half of the valence offsets were within 0.38 eV, but 19 missed by over 1 eV, and the worst by 3.9 eV. Sorted afterwards, those with a face that is said to be made neutral by a partly filled plane, or with a warning of a field, did no better than predicting no change, and those with a gap of over 6 eV were about 1.2 eV off. The work and the dipole are unchecked. About a fifth of the library was added after this comparison: most of its magnets, ordered alloys and semimetals, every crystal of over 24 atoms, and those with Pr, Nd or a noble gas.", "properties": {"valence offset": {"bar": "missed, with a mean error in a change of 0.92 eV, against a bar of 0.35 and 1.76 for predicting no change", "least_change_taken_as_resolved": "0.95 eV"}, "conduction offset": {"bar": "missed, with a mean error in a change of 0.70 eV, against a bar of 0.35 and 1.42 for predicting no change", "least_change_taken_as_resolved": "0.95 eV"}}}, "known_limit": "Our DFT code often warns that a k-mesh, which is shifted off Γ, lacks the crystal's symmetry. For 107 bulk crystals with that warning, the HSE06 gaps were within 0.1 eV of VASP's. Its effect on the slabs is untested.", "warnings": ["Nothing tests how far the two crystals would react in time, or whether this interface could be grown. Other faces, endings or oxygen contents can give very different values."], "caution": "Some of these results are doubtful; see the notes after them.", "substrate": {"formula": "PbS", "space_group": "Fm-3m", "lattice_lengths_A": [5.944, 5.944, 5.944], "face": "(100)", "cells_in_the_ending": 1, "outer_planes_before_relaxing": "PbS, PbS at 3.0 Å", "on_the_relaxed_bare_face": "each element's outermost atom lies at a depth of 0.0 Å for Pb and 0.0 Å for S", "hse06_gap_eV": 0.3, "r2scan_rvv10_gap_without_spin_orbit_coupling_eV": 0.59, "spin_orbit_coupling_included": true, "bare_ionisation_energy_eV": 4.4, "bare_electron_affinity_eV": 4.1}, "film": {"formula": "CrSi2", "space_group": "P6_222", "lattice_lengths_A": [4.361, 4.361, 6.31], "face": "(10-10)", "cells_in_the_ending": 1, "outer_planes_before_relaxing": "Cr, Si at 0.6 Å, Si₂ at 1.3 Å, Cr at 1.9 Å (the cut goes through a plane of Cr₂, and leaves it partly filled, with Cr)", "on_the_relaxed_bare_face": "each element's outermost atom lies at a depth of 0.0 Å for Cr and 0.4 Å for Si", "note": "The lattice lengths are the unstrained crystal's, and the bare levels the strained film's.", "hse06_gap_eV": 1.38, "r2scan_rvv10_gap_without_spin_orbit_coupling_eV": 0.57, "spin_orbit_coupling_included": false, "bare_ionisation_energy_eV": 3.91, "bare_electron_affinity_eV": 2.53}, "fit": "2 cells of CrSi₂(10-10) on 3 of PbS(100), with [1-210] along [011], in 53.0 Å² and 156 atoms; the film is strained by −0.1% and −3.6% in the plane and +0.7% along its normal", "values": {"valence_offset_eV": null, "conduction_offset_eV": null, "work_of_separation_J_per_m2": null, "shortest_distance_across_A": 2.24, "interface_dipole_eV": null, "alignment": null}, "standard_errors": {"valence_offset_eV": null, "conduction_offset_eV": null, "interface_dipole_eV": null}, "definitions": {"valence_offset_eV": "The film's valence edge less the substrate's.", "conduction_offset_eV": "The film's conduction edge less the substrate's.", "work_of_separation_J_per_m2": "The energy to part the interface into two relaxed slabs, with the film still strained.", "shortest_distance_across_A": "The shortest distance between an atom of the substrate and one of the film.", "interface_dipole_eV": "How far joining raises the film's levels against the substrate's, from where a common vacuum level puts them.", "standard_errors": "Rough allowances for tied endings, a field in a slab, charge in r²SCAN's bands or a semimetal's gap on the k-mesh. They aren't statistical, and leave out the method's own error."}, "search": ["PbS ends, before relaxing and in one cell of its face, in PbS, PbS at 3.0 Å", "CrSi₂ ends, before relaxing and in one cell of its face, in Cr, Si at 0.6 Å, Si₂ at 1.3 Å, Cr at 1.9 Å (the cut goes through a plane of Cr₂, and leaves it partly filled, with Cr)", "CrSi₂ is chiral, and the search may have laid it in either hand"], "other_endings": [], "bonding": "shortest distance across 2.24 Å (Si–S, the film's atom first); contacts within 1.17 times their covalent radii and 0.7 Å of both atoms' shortest: Si–S 1.9 per nm² at 2.24 Å, Cr–S 5.7 per nm² at 2.31–2.56 Å, Si–Pb 1.9 per nm² at 2.83 Å, Cr–Pb 3.8 per nm² at 2.99–3.02 Å", "structure": {"cell_A": [[4.203, 0.0, 0.0], [0.0, 12.61, 0.0], [0.0, 0.0, 60.48]], "symbols": "Pb S Pb S Pb S Pb S Pb S Pb S Pb S Pb S Pb S Pb S Pb S Pb S Pb S Pb S Pb S Pb S Pb S Pb S Pb S Pb S Pb S Pb S Pb S Pb S Cr Si Si Si Cr Si Si Si Cr Cr Si Si Si Cr Si Si Si Cr Cr Si Si Si Cr Si Si Si Cr Cr Si Si Si Cr Si Si Si Cr Cr Si Si Si Cr Si Si Si Cr Cr Si Si Si Cr Si Si Si Cr Cr Si Si Si Cr Si Si Si Cr Cr Si Si Si Cr Si Si Si Cr Cr Si Si Si Cr Si Si Si Cr Cr Si Si Si Cr Si Si Si Cr Cr Si Si Si Cr Si Si Si Cr Cr Si Si Si Cr Si Si Si Cr", "substrate_atoms": 48, "positions_from_the_learned_potential_A": [[2.11, 2.1, 7.51], [0.01, 0.01, 7.56], [0.0, 12.61, 10.33], [2.11, 2.1, 10.29], [2.1, 2.1, 13.44], [0.0, 0.0, 13.44], [0.0, 0.0, 16.41], [2.1, 2.1, 16.41], [2.1, 2.1, 19.38], [0.0, 0.0, 19.38], [0.0, 0.0, 22.36], [2.1, 2.1, 22.36], [2.06, 2.19, 25.22], [0.07, 12.59, 25.13], [3.85, 12.61, 28.04], [1.87, 1.89, 28.79], [2.11, 6.31, 7.51], [0.01, 4.21, 7.56], [0.0, 4.2, 10.33], [2.11, 6.3, 10.29], [2.1, 6.3, 13.44], [0.0, 4.2, 13.44], [4.2, 4.2, 16.41], [2.1, 6.3, 16.41], [2.1, 6.3, 19.38], [4.2, 4.2, 19.38], [0.0, 4.2, 22.36], [2.1, 6.3, 22.36], [2.05, 6.32, 25.27], [0.03, 4.17, 25.27], [3.94, 4.23, 28.95], [1.91, 6.05, 28.16], [2.11, 10.51, 7.51], [0.01, 8.41, 7.56], [0.0, 8.4, 10.33], [2.11, 10.51, 10.29], [2.1, 10.51, 13.44], [0.0, 8.41, 13.44], [0.0, 8.41, 16.41], [2.1, 10.51, 16.41], [2.1, 10.51, 19.38], [0.0, 8.41, 19.38], [0.0, 8.41, 22.36], [2.1, 10.51, 22.36], [2.04, 10.46, 25.27], [0.03, 8.41, 25.32], [0.09, 8.48, 28.87], [1.79, 10.85, 28.63], [3.66, 10.54, 52.97], [0.47, 8.47, 52.56], [3.38, 6.38, 52.16], [1.57, 10.56, 52.0], [2.58, 8.4, 51.18], [3.68, 10.63, 50.65], [1.52, 6.33, 50.52], [0.48, 8.46, 50.03], [1.55, 10.55, 49.29], [3.65, 6.35, 49.25], [2.59, 8.45, 48.68], [1.55, 6.35, 48.04], [3.64, 10.54, 48.08], [0.49, 8.45, 47.41], [1.55, 10.56, 46.77], [3.64, 6.35, 46.77], [2.59, 8.45, 46.16], [3.65, 10.55, 45.51], [1.54, 6.35, 45.51], [0.49, 8.45, 44.86], [3.65, 6.35, 44.25], [1.54, 10.56, 44.25], [2.59, 8.45, 43.61], [3.65, 10.56, 42.97], [1.54, 6.35, 42.96], [0.49, 8.45, 42.36], [1.54, 10.55, 41.71], [3.65, 6.35, 41.71], [2.59, 8.45, 41.05], [1.55, 6.35, 40.45], [3.64, 10.56, 40.45], [0.49, 8.45, 39.8], [1.55, 10.56, 39.16], [3.64, 6.35, 39.16], [2.59, 8.45, 38.55], [3.65, 10.55, 37.9], [1.54, 6.35, 37.9], [0.49, 8.45, 37.25], [3.65, 6.35, 36.64], [1.54, 10.56, 36.64], [2.59, 8.45, 36.03], [3.65, 10.55, 35.36], [1.54, 6.35, 35.36], [0.49, 8.45, 34.76], [1.54, 10.55, 34.15], [3.66, 6.35, 34.15], [2.6, 8.45, 33.46], [1.59, 6.34, 32.81], [3.59, 10.59, 32.86], [0.48, 8.47, 32.24], [1.42, 10.54, 31.48], [3.71, 6.32, 31.42], [2.52, 8.39, 31.01], [1.6, 6.32, 30.36], [3.66, 4.23, 52.97], [0.47, 2.17, 52.56], [3.38, 0.07, 52.16], [1.57, 4.25, 52.0], [2.58, 2.1, 51.18], [3.68, 4.32, 50.65], [1.52, 0.03, 50.52], [0.48, 2.15, 50.03], [1.55, 4.24, 49.29], [3.65, 0.04, 49.25], [2.59, 2.14, 48.68], [1.55, 0.05, 48.04], [3.64, 4.24, 48.08], [0.49, 2.15, 47.41], [1.55, 4.25, 46.77], [3.64, 0.04, 46.77], [2.59, 2.15, 46.16], [3.65, 4.24, 45.51], [1.54, 0.05, 45.51], [0.49, 2.15, 44.86], [3.65, 0.04, 44.25], [1.54, 4.25, 44.25], [2.59, 2.15, 43.61], [3.65, 4.25, 42.97], [1.54, 0.04, 42.96], [0.49, 2.15, 42.36], [1.54, 4.24, 41.71], [3.65, 0.05, 41.71], [2.59, 2.15, 41.05], [1.55, 0.04, 40.45], [3.64, 4.25, 40.45], [0.49, 2.15, 39.8], [1.55, 4.25, 39.16], [3.64, 0.04, 39.16], [2.59, 2.15, 38.55], [3.65, 4.24, 37.9], [1.54, 0.05, 37.9], [0.49, 2.15, 37.25], [3.65, 0.04, 36.64], [1.54, 4.25, 36.64], [2.59, 2.14, 36.02], [3.65, 4.24, 35.37], [1.54, 0.05, 35.35], [0.49, 2.14, 34.74], [1.55, 4.25, 34.15], [3.65, 0.04, 34.13], [2.59, 2.14, 33.44], [1.58, 0.03, 32.79], [3.63, 4.27, 32.87], [0.48, 2.17, 32.24], [1.49, 4.25, 31.5], [3.71, 0.01, 31.38], [2.54, 2.1, 30.93], [1.59, 12.58, 30.36]], "relaxed_positions_A": [[2.11, 2.1, 7.51], [0.01, 0.01, 7.56], [0.0, 12.61, 10.33], [2.11, 2.1, 10.29], [2.1, 2.1, 13.44], [0.0, 0.0, 13.44], [0.0, 0.0, 16.41], [2.1, 2.1, 16.41], [2.1, 2.1, 19.38], [0.0, 0.0, 19.38], [0.0, 0.0, 22.36], [2.1, 2.1, 22.36], [2.07, 2.17, 25.2], [0.05, 12.59, 25.12], [3.87, 12.58, 28.09], [1.89, 1.92, 28.82], [2.11, 6.31, 7.51], [0.01, 4.21, 7.56], [0.0, 4.2, 10.33], [2.11, 6.3, 10.29], [2.1, 6.3, 13.44], [0.0, 4.2, 13.44], [4.2, 4.2, 16.41], [2.1, 6.3, 16.41], [2.1, 6.3, 19.38], [4.2, 4.2, 19.38], [0.0, 4.2, 22.36], [2.1, 6.3, 22.36], [2.06, 6.33, 25.25], [0.02, 4.15, 25.25], [4.11, 4.3, 28.72], [1.92, 6.06, 28.15], [2.11, 10.51, 7.51], [0.01, 8.41, 7.56], [0.0, 8.4, 10.33], [2.11, 10.51, 10.29], [2.1, 10.51, 13.44], [0.0, 8.41, 13.44], [0.0, 8.41, 16.41], [2.1, 10.51, 16.41], [2.1, 10.51, 19.38], [0.0, 8.41, 19.38], [0.0, 8.41, 22.36], [2.1, 10.51, 22.36], [2.04, 10.47, 25.25], [0.03, 8.41, 25.29], [0.1, 8.42, 28.82], [1.79, 10.85, 28.68], [3.66, 10.53, 53.02], [0.46, 8.46, 52.61], [3.38, 6.37, 52.21], [1.57, 10.55, 52.04], [2.57, 8.4, 51.23], [3.67, 10.62, 50.69], [1.52, 6.32, 50.57], [0.47, 8.45, 50.08], [1.55, 10.54, 49.34], [3.64, 6.34, 49.3], [2.58, 8.44, 48.73], [1.55, 6.34, 48.09], [3.64, 10.54, 48.13], [0.49, 8.44, 47.46], [1.54, 10.55, 46.82], [3.64, 6.34, 46.82], [2.59, 8.44, 46.21], [3.64, 10.54, 45.56], [1.54, 6.34, 45.56], [0.49, 8.44, 44.9], [3.64, 6.34, 44.3], [1.54, 10.55, 44.3], [2.59, 8.44, 43.65], [3.64, 10.55, 43.01], [1.54, 6.34, 43.01], [0.49, 8.44, 42.4], [1.54, 10.54, 41.75], [3.64, 6.34, 41.75], [2.59, 8.44, 41.1], [1.54, 6.34, 40.5], [3.64, 10.55, 40.5], [0.49, 8.44, 39.85], [1.54, 10.55, 39.21], [3.64, 6.34, 39.21], [2.59, 8.44, 38.6], [3.64, 10.54, 37.95], [1.54, 6.34, 37.95], [0.49, 8.44, 37.3], [3.64, 6.34, 36.69], [1.54, 10.55, 36.69], [2.59, 8.44, 36.06], [3.64, 10.55, 35.42], [1.54, 6.34, 35.4], [0.48, 8.45, 34.8], [1.54, 10.55, 34.17], [3.65, 6.35, 34.14], [2.59, 8.44, 33.49], [1.56, 6.34, 32.85], [3.61, 10.56, 32.92], [0.46, 8.49, 32.28], [1.48, 10.57, 31.58], [3.69, 6.33, 31.44], [2.52, 8.4, 31.02], [1.58, 6.36, 30.41], [3.66, 4.22, 53.02], [0.46, 2.16, 52.61], [3.38, 0.07, 52.21], [1.57, 4.24, 52.04], [2.57, 2.09, 51.23], [3.67, 4.31, 50.69], [1.52, 0.02, 50.57], [0.47, 2.14, 50.08], [1.55, 4.24, 49.34], [3.64, 0.03, 49.3], [2.58, 2.13, 48.73], [1.55, 0.04, 48.09], [3.64, 4.23, 48.13], [0.49, 2.14, 47.46], [1.54, 4.24, 46.82], [3.64, 0.03, 46.82], [2.59, 2.14, 46.21], [3.64, 4.24, 45.56], [1.54, 0.04, 45.56], [0.49, 2.14, 44.9], [3.64, 0.04, 44.3], [1.54, 4.24, 44.3], [2.59, 2.14, 43.65], [3.64, 4.24, 43.01], [1.54, 0.03, 43.01], [0.49, 2.14, 42.4], [1.54, 4.24, 41.75], [3.64, 0.04, 41.75], [2.59, 2.14, 41.1], [1.54, 0.04, 40.5], [3.64, 4.24, 40.5], [0.49, 2.14, 39.85], [1.54, 4.24, 39.21], [3.64, 0.03, 39.21], [2.59, 2.14, 38.6], [3.64, 4.24, 37.95], [1.54, 0.04, 37.95], [0.49, 2.14, 37.3], [3.64, 0.04, 36.69], [1.54, 4.24, 36.69], [2.59, 2.13, 36.05], [3.64, 4.24, 35.41], [1.54, 0.04, 35.4], [0.48, 2.14, 34.78], [1.54, 4.26, 34.16], [3.65, 0.03, 34.13], [2.58, 2.14, 33.49], [1.56, 0.04, 32.85], [3.61, 4.27, 32.91], [0.46, 2.18, 32.28], [1.46, 4.28, 31.52], [3.69, 0.03, 31.43], [2.52, 2.09, 30.97], [1.57, 12.56, 30.43]], "largest_force_eV_per_A": 0.024}, "notes_on_the_results": {"warnings": ["Spin–orbit coupling may close or invert PbS's gap, so its edges may be out by a few tenths of an eV.", "Alone, the slab of CrSi₂ has states deep in its gap, as a face that isn't fully reconstructed does. Its bare levels, the dipole and the work may therefore be far from a real surface's, and so may the line-up where the crystals hardly bond.", "The comparison with measurements had no search of the whole zone, and took every spin–orbit shift from r²SCAN, so it doesn't test how the edges of PbS are found here."], "why_null": "Values of valence_offset_eV, conduction_offset_eV, work_of_separation_J_per_m2, interface_dipole_eV and alignment that aren't known to be sound are left out."}, "run_times": ["structure search with the learned potential PET-MAD and D3 (156 atoms): 230 s on 16 vCPUs (Intel Xeon).", "r²SCAN+rVV10 potentials and edges of a bulk crystal in our DFT code, 2 runs (2 to 9 atoms): 5 to 7 s each on 16 vCPUs (AMD EPYC).", "HSE06 band edges of a bulk crystal in our DFT code, 2 runs (2 to 9 atoms): 8 to 22 s each on 16 vCPUs (AMD EPYC, Intel Xeon).", "r²SCAN+rVV10 relaxation of a slab in our DFT code, 3 runs (48 to 156 atoms): 28 to 885 s each on 16 vCPUs (AMD EPYC, Intel Xeon).", "r²SCAN+rVV10 single point of a slab in our DFT code, 3 runs (48 to 156 atoms): 26 to 338 s each on 16 vCPUs (Intel Xeon).", "HSE06 band edges of PbS, at listed points and over the zone, in our DFT code (2 atoms): 9 s on 16 vCPUs (AMD EPYC).", "HSE06 band edges of PbS over the zone, without and with spin–orbit coupling, each started from r²SCAN, in our DFT code (2 atoms): 54 s on 16 vCPUs (Intel Xeon).", "HSE06 band edges of CrSi₂, at listed points and over the zone, in our DFT code (9 atoms): 12 s on 16 vCPUs (AMD EPYC)."]}